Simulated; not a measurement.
{"reaction": "SiH3Cl + H → SiH3 + HCl", "what": "Abstraction in the gas: H takes Cl from Si.", "about": "One reaction of two uncharged molecules in the gas. The first is a precursor for atomic layer or chemical vapour deposition, a fragment of one or the product of its earlier exchanges, and the other a co-reactant, etchant, by-product or radical that it may meet. Such reactions run where doses overlap, and are only analogues of those on a surface. The reaction was listed by rule, so the same pair may react faster in another way, and its molecules may never have been made. Each is taken as a monomer, though some, such as BH3 and many of Al's, dimerise. Formulas show which atoms are joined, and no multiple bonds.", "method": {"program": "PySCF 2.15.1, in Gaussian basis sets with density fitting. Elements beyond Kr have scalar-relativistic core potentials, and lighter ones no relativity.", "search": "The learned potential OrbMol-v2 searched each molecule's shapes, conformers and spins. It sought the path from random guesses with the bonds half made, and by drawing the free molecules together, and followed each saddle down on both sides. Isomers of one complex are taken to interconvert freely.", "structures": "The lowest few forms of each molecule and the lowest path's saddles were relaxed in ωB97X-D3(BJ), in def2-TZVP with def2-SVP on C and H. So were that path's intermediates, and the reactants' complex and the deepest one where the potential binds them by over 34 kJ/mol, in one whole spin. That functional also gave the harmonic vibrations (by finite differences), the dipoles, the Mayer bond orders and the Hirshfeld charges, whose free atoms are spherical, spin-restricted Hartree–Fock ones.", "energies": "Single points on those structures in def2-TZVPD, with no counterpoise correction. ωB97M-V is the main method, and each molecule has the spin that is lowest in it. Open shells are unrestricted, and so is a singlet saddle, pair's complex or molecule with a partly filled d shell, where ωB97X-D3(BJ) finds that lower. Those states were tested for stability only in that functional, from which the others start. The d⁰ molecules of Cr, Ru and Os were tested too, unless a doubt says otherwise, but are taken as open shells only where all four functionals prefer that by 8 kJ/mol or more, since exact exchange favours it. Other singlet molecules are restricted and untested. r²SCAN has no exact exchange, and usually puts barriers too low. Spin–orbit coupling is left out, but for the levels of free O, OH and halogen atoms, which are from separate first-order PBE0 runs in our DFT code.", "CCSD(T)": "On restricted Hartree–Fock orbitals with a frozen core, in def2-TZVPP, plus MP2's change on going to def2-QZVPP. It isn't extrapolated to a complete basis. Transition metals' outer s and p shells, and the d shells of Ga to Br and In to I, are correlated in these valence bases with no counterpoise correction, which overbinds their saddles and complexes (by up to 26 kJ/mol, or 39%, in a few tests in MP2).", "thermal_terms": "Ideal gases at 1 bar, of rigid rotors with unscaled harmonic vibrations, each in one conformer. The entropy of modes under about 100 cm⁻¹ is damped by Grimme's formula. All the methods share these terms.", "rates": "Transition-state theory from the free reactants over each saddle, with Eckart's tunnelling. That is in series with their meeting, as hard spheres 5 Å across, and with the products' parting, by detailed balance with such a meeting (or for a single product, with its falling apart at kT/h). They're forward rates, in the limit of high pressure, with any complex in a steady state. An error of 10 kJ/mol changes one eightfold at 300 °C. The shared entropies' error can be tenfold too, and isn't in the spread."}, "known_errors": ["Against measurements on small molecules, ωB97M-V missed three of our five marks. Its reaction enthalpies are off by 7 kJ/mol on average (8%) in 27 cases with no transition metal, which passed, and by 20 (24%) in 14 with one, which missed. Its 16 rates of abstraction are off threefold on average, which passed. Its 12 other rates are off twentyfold, and their changes between like cases by 106%, which missed. The worst are its only two of transition metals: Ti(NMe2)4 with NH3 is ten million times too slow, for no known reason, and Fe(CO)4 with H2, which changes spin, 20,000 times too fast. Its 20 activation energies are off by 7 kJ/mol (42%), which missed. In that order CCSD(T), which lacks that Ti case, is off by 6%, 16%, elevenfold, eightfold and 21%. Four more cases have no calculated rate. Nearly all the rates are of silanes and germanes, and none is of Mo, W, Ru, Rh or Ir, nor of an exchange between centres, a silylation, an addition to an oxo or a transfer of O.", "In 47 random cases with a rate, most of them small, a separate search from other random starts gave one over ten times higher in 1 (2%), by 300,000 times, and over ten times lower in 2.", "DFT refines only the potential's lowest saddle for a stage, unless that fails. "], "molecules": {"SiH3Cl": {"spin": "singlet", "reacting_bonds": ["Si–Cl 2.05 Å, order 1.13"], "charges_e": ["Si +0.34"], "dipole_D": 1.34, "symmetry_number": 3}, "H": {"spin": "doublet", "dipole_D": 0.0, "symmetry_number": 1}, "SiH3": {"spin": "doublet", "dipole_D": 0.01, "symmetry_number": 3}, "HCl": {"spin": "singlet", "reacting_bonds": ["H–Cl 1.28 Å, order 0.99"], "dipole_D": 1.26, "symmetry_number": 1}}, "reaction_enthalpy_at_298_K_kJ_mol": {"ωB97M-V": 30.4, "PW6B95-D3(BJ)": 25.9, "PBE0-D3(BJ)": 24.1, "r²SCAN-D4": 17.3, "CCSD(T)": 21.5, "range": "13.1 kJ/mol, 55% of their mean size", "signs": "agree"}, "of_which_zero_point_kJ_mol": 4.5, "reaction_entropy_at_298_K_J_mol_K": 38.5, "ωB97M-V_reaction_free_energy_at_1_bar_kJ_mol": {"100 °C": 16.1, "200 °C": 12.4, "300 °C": 8.9, "400 °C": 5.6}, "paths": [{"whole_spin": "doublet", "tries": 216, "path": "The lowest that one search found. A lower one may exist.", "another_search": "Those tries were in two searches, and the other's path is 0.0 powers of ten slower at 300 °C in ωB97M-V.", "stages": [{"saddle_between": "the reactants' complex and the products' complex, by descents in DFT", "imaginary_mode_cm-1": "712i", "enthalpy_over_the_free_reactants_at_298_K_kJ_mol": {"ωB97M-V": 82.0, "PW6B95-D3(BJ)": 67.2, "PBE0-D3(BJ)": 60.7, "r²SCAN-D4": 48.0, "CCSD(T)": 82.2, "range": "34.2 kJ/mol, 50% of their mean size", "signs": "agree"}, "of_which_zero_point_kJ_mol": 1.1, "entropy_at_298_K_J_mol_K": -88.6, "parting": ["Si–Cl 2.36 Å, order 0.68"], "forming": ["H–Cl 1.49 Å, order 0.54"], "other_bonds_between_the_two": ["Si–H 3.85 Å, order 0.16"], "charge_on_the_first_reactants_atoms_e": -0.03, "spin_on_them": 0.63, "structure_Å": "Si 0.00 0.00 0.00; H 0.96 1.02 -0.49; H -1.40 0.40 -0.28; H 0.30 -1.34 -0.57; Cl 0.25 -0.14 2.34; H 0.41 -0.22 3.82"}]}], "rates": {"°C": [100, 200, 300, 400], "log10_rate_constant_cm3_per_molecule_and_s": {"ωB97M-V": [-22.4, -19.8, -18.1, -16.9], "PW6B95-D3(BJ)": [-20.3, -18.2, -16.8, -15.7], "PBE0-D3(BJ)": [-19.4, -17.5, -16.2, -15.2], "r²SCAN-D4": [-17.6, -16.1, -15.0, -14.3], "CCSD(T)": [-22.4, -19.8, -18.1, -16.9], "range": [4.8, 3.7, 3.1, 2.6]}, "ωB97M-V_log10_chance_per_collision": [-13.7, -11.2, -9.5, -8.4], "ωB97M-V_limited_at_300_°C_by": "a saddle", "ωB97M-V_tunnelling_factor_at_the_highest_saddle": [1.4, 1.2, 1.2, 1.1]}, "doubts": ["Some of these results are doubtful; see the notes after them."], "notes_on_the_results": {"doubts": ["DFT didn't confirm the potential's lowest saddle for a stage of the doublet path, so the one given is from its next, which was up to 39 kJ/mol higher."]}, "run_times": ["search over shapes, conformers and spins, with the learned potential OrbMol-v2, 3 runs (2 to 5 atoms): 10 to 12 s each on 4 vCPUs (AMD EPYC).", "ωB97X-D3(BJ) relaxations and vibrations, and single points in four functionals, in PySCF, 4 runs (1 to 5 atoms): 3 to 37 s each on 4 vCPUs (AMD EPYC).", "search for a reaction's path, with the learned potential OrbMol-v2, 2 runs (6 atoms): 110 to 111 s each on 16 vCPUs (AMD EPYC, Intel Xeon).", "ωB97X-D3(BJ) saddle search and vibrations, and single points in four functionals, in PySCF, 2 runs (6 atoms): 177 to 517 s each on 4 vCPUs (Intel Xeon).", "CCSD(T) in a triple-zeta basis, and MP2 in that and a quadruple-zeta one, in PySCF, 6 runs (1 to 6 atoms): 2 to 147 s each on 4 vCPUs (AMD EPYC, Intel Xeon)."]}